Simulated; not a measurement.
{"formula": "Sc2MnSi", "space_group": "Amm2", "property": "orbital make-up of the electronic states", "method": {"name": "r²SCAN, with Löwdin's projections of the states", "program": "our DFT code", "known_error": "In our tests on 61 crystals, our DFT code and VASP agreed within 0.05 eV on a centre and 1 point on a share nine times in ten, but another choice of orbitals often changes a share by 10 to 60% of itself, and typically moves a centre by 0.1 eV, or by 0.3 for an early metal's d and 0.7 for a metal's p."}, "notes": ["Our DFT code projects the states on free atoms' orbitals, made orthogonal by Löwdin's method, and our own script averages over energy, so counts and shares are approximate.", "A shell's centre is the mean energy of the middle 80% of its filled states, over all its element's atoms, and its marks are the means around their 10% and 90% points. Its count includes its share of the bonds, so a formally empty shell has one too.", "Energies are from the Fermi level, and states are counted down to −12 eV, or −17 for Sc 3d and Si 3p. A shell may have gaps between its marks, so its centre is a mean and needn't be a level. Weight in a distant band can pull a mark far out, and the centre too.", "Densities of states are of both spins, and are converged to about 5%, except beside narrow peaks and in dips. Those at the Fermi level are averaged over about 0.1 eV, so beside a steep edge they take in its tail.", "The rest of the states lies in shells that aren't named, such as most elements' outer s, or in no orbital, as between the atoms. Most metals' empty p shells aren't projected on, so their neighbours' counts and shares take in part of that weight.", "The d shell of Sc is wide enough to take in part of the neighbours' states, so its weight in the filled states and at the Fermi level can be too high.", "The remaining notes are on the crystal's structure and ground state.", "r²SCAN can give a metal moments that are too large, or that the real one lacks, and can choose the wrong order."], "caution": "The crystal's structure or ground state is in some doubt; see the notes after the results.", "structure": {"cell": {"a": 4.128, "b": 3.477, "c": 10.485}, "sites": [["Sc", "2a", 0, 0, 0], ["Sc", "2b", 0.5, 0, 0.2982], ["Mn", "2a", 0, 0, 0.7159], ["Si", "2b", 0.5, 0, 0.5795]], "relaxed_in": "r²SCAN", "starting_structure": "a guess, made by putting other elements into a known structure and scaling its cell"}, "values": {"filled_shells": {"Sc 3d": {"electrons_per_atom": 1.9, "centre_eV": -1.51, "lower_mark_eV": -4.4, "upper_mark_eV": -0.3}, "Mn 3d": {"electrons_per_atom": 5.6, "centre_eV": -2.82, "lower_mark_eV": -3.8, "upper_mark_eV": -0.9}, "Si 3p": {"electrons_per_atom": 3.4, "centre_eV": -2.65, "lower_mark_eV": -4.5, "upper_mark_eV": -0.7}}, "states_at_the_fermi_level_per_eV_per_atom": 0.61, "mean_states_per_eV_per_atom_in_ranges_from_the_fermi_level": {"−1.5 to 0 eV": 0.81, "−0.3 to 0 eV": 0.74, "0 to 0.3 eV": 0.48, "0 to 1.5 eV": 0.86}, "shares_at_the_fermi_level_percent": {"Sc 3d": 54, "Mn 3d": 23, "Si 3p": 11, "the rest": 13}, "states_at_the_fermi_level_per_eV_per_atom_of_its_element": {"Sc 3d": 0.65, "Mn 3d": 0.55, "Si 3p": 0.26}}, "ground_state": {"method": "r²SCAN", "program": "our DFT code", "energy_above_hull_meV_per_atom": 96, "magnetic_order": "ferromagnetic"}, "notes_on_the_results": {"notes": ["Within 1.5 eV of the Fermi level the density of states, per eV and atom and averaged over about 0.1 eV, is highest (1.59) at +1.10 eV. Within 1.5 eV of the Fermi level it is lowest (0.43) at +0.25 eV.", "The remaining notes are on the crystal's structure and ground state.", "The crystal's relaxation moved far from the starting structure."]}, "run_times": {"this_property": ["Our DFT code, r²SCAN single point with density of states (4 atoms, 1,089 k-points, 6,400-point k-mesh for the density of states, spin-polarised): 50 s on 16 vCPUs (AMD EPYC)."]}}